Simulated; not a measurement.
{"formula": "NbAl10", "space_group": "Fd-3m", "property": "Bader charges", "method": {"name": "r²SCAN, with Bader's analysis of the density", "program": "our DFT code", "known_error": "In our tests on over 100 crystals, our DFT code's and VASP's mean charges of an element differed by 0.01 e in the median, and by about 0.3 e at most, in perchlorates, where our DFT code's match a calculation with all the electrons."}, "notes": ["Sites are numbered by element in the order of the structure's list, and are given only where an element's atoms differ by 0.05 e or more.", "A Bader charge is not an oxidation state: in a salt it's usually smaller, and in an alloy it also counts how the atoms share the space.", "Our own script averages the atoms' charges, and gives any maximum of the density on a bond between two like atoms of a non-metal or metalloid to those atoms.", "Electrons between the atoms, as in an electride, count as an atom's unless the density has a maximum there."], "values": {"mean_charges_e": {"Nb": -2.05, "Al": 0.21}, "charges_of_unlike_sites_e": {"Al1": 0.2, "Al2": 0.47, "Al3": 0.07}, "mean_basin_volumes_Å3": {"Nb": 25.6, "Al": 16.9}}, "structure": {"origin_choice": 2, "cell": {"a": 14.601}, "sites": [["Nb", "16c", 0, 0, 0], ["Al", "16d", 0.5, 0.5, 0.5], ["Al", "48f", 0.2671, 0.125, 0.125], ["Al", "96g", 0.0606, 0.0606, 0.8209]], "relaxed_in": "r²SCAN", "starting_structure": "a guess, made by putting other elements into another crystal's structure, and relaxing or resizing it with learned potentials"}, "ground_state": {"method": "r²SCAN", "program": "our DFT code", "energy_above_hull_meV_per_atom": 74, "magnetic_order": "none"}, "run_times": {"this_property": ["Our DFT code, r²SCAN single point with Bader charges (44 atoms, 5×5×5 k-mesh): 3.1 min on 16 vCPUs (AMD EPYC)."]}}